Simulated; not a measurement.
{"series": "The 180° wall on (010), with the tetragonal pattern kept and the polar layers in register, moving so that each oxygen stays within its own tetrahedron of cations, in HfO₂ alloyed with Zr, in arrangement 1", "what_changes": "the share of its Hf that is replaced", "about": "These values are gathered from the members' own records, and the series may have further members that aren't given here. A pair of members is compared in the methods that have both. The methods disagree on it if two put it in opposite orders, each by more than any stated margin, and it's otherwise too close to tell if one is within that margin. Signs are counted likewise. A percentage is null where the mean size is within the margin. Agreement between methods doesn't show that they're right.", "quantities": [{"quantity": "the wall's energy, in mJ/m²", "methods_and_checks": ["Plane-wave PAW DFT at 0 K in the DFT code. The structures are r²SCAN+rVV10's, and the other methods are single points on those, scaled to their own lattices. No directly measured wall energy was found to check these against."], "members": [{"member": "12.5%", "r²SCAN+rVV10": 408.0, "r²SCAN": 375.0, "PBEsol": 383.0, "LDA": 429.0, "HSE06": 361.0}, {"member": "25.0%", "r²SCAN+rVV10": 401.0, "r²SCAN": 367.0, "PBEsol": 376.0, "LDA": 423.0, "HSE06": 352.0}, {"member": "37.5%", "r²SCAN+rVV10": 393.0, "r²SCAN": 359.0, "PBEsol": 368.0, "LDA": 416.0, "HSE06": 343.0}, {"member": "50.0%", "r²SCAN+rVV10": 383.0, "r²SCAN": 349.0, "PBEsol": 359.0, "LDA": 406.0, "HSE06": 332.0}, {"member": "62.5%", "r²SCAN+rVV10": 365.0, "r²SCAN": 333.0, "PBEsol": 343.0, "LDA": 389.0, "HSE06": 317.0}, {"member": "75.0%", "r²SCAN+rVV10": 351.0, "r²SCAN": 320.0, "PBEsol": 331.0, "LDA": 376.0, "HSE06": 305.0}, {"member": "87.5%", "r²SCAN+rVV10": 341.0, "r²SCAN": 310.0, "PBEsol": 322.0, "HSE06": 293.0}]}, {"quantity": "the mean barrier to one step of the wall, in mJ/m²", "methods_and_checks": ["Plane-wave PAW DFT at 0 K in the DFT code. The structures are r²SCAN+rVV10's, and the other methods are single points on those, scaled to their own lattices. These barriers are for a periodic cell, and none has been checked against a measurement. In AlN eight defects' effects on one changed by 100% of their mean size, on average, in a cell of twice the area."], "members": [{"member": "12.5%", "r²SCAN+rVV10": 70.0, "r²SCAN": 74.0, "PBEsol": 63.0, "HSE06": 68.0}, {"member": "25.0%", "r²SCAN+rVV10": 61.0, "r²SCAN": 64.0, "PBEsol": 56.0, "HSE06": 59.0}, {"member": "37.5%", "r²SCAN+rVV10": 48.0, "r²SCAN": 52.0, "PBEsol": 45.0, "HSE06": 50.0}, {"member": "50.0%", "r²SCAN+rVV10": 42.0, "r²SCAN": 45.0, "PBEsol": 39.0, "HSE06": 42.0}, {"member": "62.5%", "r²SCAN+rVV10": 32.0, "r²SCAN": 35.0, "PBEsol": 31.0, "HSE06": 34.0}, {"member": "75.0%", "r²SCAN+rVV10": 27.0, "r²SCAN": 29.0, "PBEsol": 26.0, "HSE06": 28.0}, {"member": "87.5%", "note": "Band 1 passes a form that lies at least 18 meV below both its ends (20% of its height), which the values leave out.", "r²SCAN+rVV10": 21.0}], "agreement": {"margin": 10.0, "all methods": {"on_each_member's_sign": {"agree": 6, "disagree": 0}, "on_each_pair's_order": {"agree": 10, "disagree": 0, "too_close_to_tell": 5}}, "r²SCAN against r²SCAN+rVV10": {"on_each_member's_sign": {"agree": 6, "disagree": 0}, "on_each_pair's_order": {"agree": 11, "disagree": 0, "too_close_to_tell": 4}, "mean_difference": 3.17, "mean_absolute_difference_as_percent_of_the_mean_size": 6.8, "mean_absolute_difference_in_changes_between_members_as_percent_of_their_mean_size": 4.2}, "PBEsol against r²SCAN+rVV10": {"on_each_member's_sign": {"agree": 6, "disagree": 0}, "on_each_pair's_order": {"agree": 11, "disagree": 0, "too_close_to_tell": 4}, "mean_difference": -3.33, "mean_absolute_difference_as_percent_of_the_mean_size": 7.1, "mean_absolute_difference_in_changes_between_members_as_percent_of_their_mean_size": 13.6}, "HSE06 against r²SCAN+rVV10": {"on_each_member's_sign": {"agree": 6, "disagree": 0}, "on_each_pair's_order": {"agree": 10, "disagree": 0, "too_close_to_tell": 5}, "mean_difference": 0.167, "mean_absolute_difference_as_percent_of_the_mean_size": 3.2, "mean_absolute_difference_in_changes_between_members_as_percent_of_their_mean_size": 10.7}}}]}